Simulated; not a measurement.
{"formula": "Ta3Mn8In", "space_group": "P3m1", "property": "Bader charges", "method": {"name": "r²SCAN, with Bader's analysis of the density", "program": "our DFT code", "known_error": "In our tests on over 100 crystals, our DFT code's and VASP's mean charges of an element differed by 0.01 e in the median, and by about 0.3 e at most, in perchlorates, where our DFT code's match a calculation with all the electrons."}, "notes": ["Sites are numbered by element in the order of the structure's list, and are given only where an element's atoms differ by 0.05 e or more.", "A range is over the atoms of one site, which the magnetic order or its distortion makes unlike.", "A Bader charge is not an oxidation state: in a salt it's usually smaller, and in an alloy it also counts how the atoms share the space.", "Our own script averages the atoms' charges, and gives any maximum of the density on a bond between two like atoms of a non-metal or metalloid to those atoms.", "Electrons between the atoms, as in an electride, count as an atom's unless the density has a maximum there.", "The values leave out spin–orbit coupling.", "The remaining notes are on the crystal's structure and ground state.", "r²SCAN can give a metal moments that are too large, or that the real one lacks, and can choose the wrong order.", "r²SCAN's large moments on Mn made several metals' volumes over 5% too large in our tests."], "caution": "The crystal's structure or ground state is in some doubt; see the notes after the results.", "values": {"mean_charges_e": {"Ta": 0.66, "Mn": -0.24, "In": -0.02}, "charges_of_unlike_sites_e": {"Ta1": 0.56, "Ta2": 0.71, "Ta3": 0.71, "Mn1": -0.33, "Mn2": -0.17, "Mn3": {"from": -0.26, "to": -0.2}, "Mn4": -0.24}, "mean_basin_volumes_Å3": {"Ta": 16.4, "Mn": 13.1, "In": 17.7}}, "structure": {"cell": {"a": 4.964, "c": 8.062}, "sites": [["Ta", "1a", 0, 0, 0], ["Ta", "1a", 0, 0, 0.358], ["Ta", "1b", "1/3", "2/3", 0.4925], ["Mn", "1c", "2/3", "1/3", 0.4165], ["Mn", "1c", "2/3", "1/3", 0.9221], ["Mn", "3d", 0.4954, 0.5046, 0.1754], ["Mn", "3d", 0.8378, 0.1622, 0.6667], ["In", "1b", "1/3", "2/3", 0.8607]], "relaxed_in": "r²SCAN", "starting_structure": "a guess, made by putting other elements into another crystal's structure, and relaxing or resizing it with learned potentials"}, "ground_state": {"method": "r²SCAN", "program": "our DFT code", "energy_above_hull_meV_per_atom": 37, "magnetic_order": "antiferromagnetic"}, "notes_on_the_results": {"notes": ["The remaining notes are on the crystal's structure and ground state.", "A non-collinear magnetic order, of which none was calculated, is likely to be lower.", "In its magnetic order, a distortion strains the crystal by up to 1.0% and shifts atoms by up to 0.06 Å, which is averaged out in the structure that is given."]}, "run_times": {"this_property": ["Our DFT code, r²SCAN single point with Bader charges (24 atoms, 240 k-points, spin-polarised): 3.7 min on 16 vCPUs (Intel Xeon)."]}}